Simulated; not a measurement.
{"series": "Diffusion of Pd along grain boundaries of Mo (bcc)", "what_changes": "the boundary", "about": "These values are gathered from the members' own records, and the series may have further members that aren't given here. A pair of members is compared in the methods that have both. The methods disagree on it if two put it in opposite orders, each by more than any stated margin, and it's otherwise too close to tell if one is within that margin. Signs are counted likewise. A percentage is null where the mean size is within the margin. Agreement between methods doesn't show that they're right.", "quantities": [{"quantity": "activation energy in the easiest direction, in eV", "methods_and_checks": ["r²SCAN forms and saddles in the DFT code, from a learned potential's search, with the other methods as single points on those structures, scaled to their own lattices. They're at 0 K, with one defect in a small periodic cell. Each activation energy counts from the lowest state in its own cell, so a boundary that binds the mover can have a higher one than the crystal and still carry more. H, B, C, N and O were made to travel only as interstitials. This sort missed its lab check, of activation energies in metals. Differences between guests in one metal were off by 0.41 eV, or 148% of their measured size. Differences between metals' self-diffusion were off by 0.50 eV, or 54% of their measured size. Most guests' measurements are of the triple product, which includes segregation, and were compared with the route's top over the guest in the perfect crystal. The median of three of our higher-energy boundaries stood for a polycrystal. Each was taken in its easiest direction, though a real polycrystal needs the harder ones too."], "members": [{"member": "Σ3 (112)[1-10] symmetric tilt boundary", "r²SCAN": 3.92, "PBEsol": 3.8, "RPBE": 3.5}, {"member": "Σ5 (310)[001] symmetric tilt boundary", "note": "For Pd as an interstitial, or on a site beside an interstitial Mo atom, at the boundary: at its highest point in either direction the two sides have sheared by 0.6 Å, which one defect couldn't do to a wide boundary, so that barrier may depend on the cell's width.", "r²SCAN": 2.41, "PBEsol": 2.3, "RPBE": 2.29}, {"member": "Σ3 (111)[1-10] symmetric tilt boundary", "r²SCAN": 1.9, "PBEsol": 1.96, "RPBE": 1.82}, {"member": "Σ9 (114)[1-10] symmetric tilt boundary", "r²SCAN": 2.06, "PBEsol": 2.06, "RPBE": 1.91}, {"member": "Σ5 (210)[001] symmetric tilt boundary", "note": "For Pd in place of Mo, with one Mo vacancy, at the boundary: in this narrow cell it can travel through its periodic image, by a closed row of displaced atoms or by leaving a part of itself behind, which is no lone defect's route. Such forms, and the hops whose proposed paths do so, were set aside. For Pd as an interstitial, or on a site beside an interstitial Mo atom, at the boundary: in this narrow cell it can travel through its periodic image, by a closed row of displaced atoms or by leaving a part of itself behind, which is no lone defect's route. Such forms, and the hops whose proposed paths do so, were set aside. ", "r²SCAN": 1.87, "PBEsol": 1.94, "RPBE": 1.84}], "agreement": {"margin": 0.05, "all methods": {"on_each_member's_sign": {"agree": 5, "disagree": 0}, "on_each_pair's_order": {"agree": 9, "disagree": 0, "too_close_to_tell": 1}}, "PBEsol against r²SCAN": {"on_each_member's_sign": {"agree": 5, "disagree": 0}, "on_each_pair's_order": {"agree": 9, "disagree": 0, "too_close_to_tell": 1}, "mean_difference": -0.02, "mean_absolute_difference_as_percent_of_the_mean_size": 3.0, "mean_absolute_difference_in_changes_between_members_as_percent_of_their_mean_size": 11.9}, "RPBE against r²SCAN": {"on_each_member's_sign": {"agree": 5, "disagree": 0}, "on_each_pair's_order": {"agree": 9, "disagree": 0, "too_close_to_tell": 1}, "mean_difference": -0.16, "mean_absolute_difference_as_percent_of_the_mean_size": 6.6, "mean_absolute_difference_in_changes_between_members_as_percent_of_their_mean_size": 18.4}}}, {"quantity": "segregation energy of the lowest state, in eV (negative where it's bound)", "methods_and_checks": ["r²SCAN forms and saddles in the DFT code, from a learned potential's search, with the other methods as single points on those structures, scaled to their own lattices. They're at 0 K, with one defect in a small periodic cell. Each activation energy counts from the lowest state in its own cell, so a boundary that binds the mover can have a higher one than the crystal and still carry more. H, B, C, N and O were made to travel only as interstitials. This sort missed its lab check, of activation energies in metals. Differences between guests in one metal were off by 0.41 eV, or 148% of their measured size. Differences between metals' self-diffusion were off by 0.50 eV, or 54% of their measured size. Most guests' measurements are of the triple product, which includes segregation, and were compared with the route's top over the guest in the perfect crystal. The median of three of our higher-energy boundaries stood for a polycrystal. Each was taken in its easiest direction, though a real polycrystal needs the harder ones too."], "members": [{"member": "Σ3 (112)[1-10] symmetric tilt boundary", "r²SCAN": -0.52, "PBEsol": -0.5, "RPBE": -0.48}, {"member": "Σ5 (310)[001] symmetric tilt boundary", "note": "For Pd as an interstitial, or on a site beside an interstitial Mo atom, at the boundary: at its highest point in either direction the two sides have sheared by 0.6 Å, which one defect couldn't do to a wide boundary, so that barrier may depend on the cell's width.", "r²SCAN": -0.82, "PBEsol": -0.78, "RPBE": -0.77}, {"member": "Σ3 (111)[1-10] symmetric tilt boundary", "r²SCAN": -1.33, "PBEsol": -1.19, "RPBE": -1.22}, {"member": "Σ9 (114)[1-10] symmetric tilt boundary", "r²SCAN": -1.1, "PBEsol": -1.05, "RPBE": -0.96}, {"member": "Σ5 (210)[001] symmetric tilt boundary", "note": "For Pd in place of Mo, with one Mo vacancy, at the boundary: in this narrow cell it can travel through its periodic image, by a closed row of displaced atoms or by leaving a part of itself behind, which is no lone defect's route. Such forms, and the hops whose proposed paths do so, were set aside. For Pd as an interstitial, or on a site beside an interstitial Mo atom, at the boundary: in this narrow cell it can travel through its periodic image, by a closed row of displaced atoms or by leaving a part of itself behind, which is no lone defect's route. Such forms, and the hops whose proposed paths do so, were set aside. ", "r²SCAN": -1.07, "PBEsol": -0.99, "RPBE": -1.03}], "agreement": {"margin": 0.05, "all methods": {"on_each_member's_sign": {"agree": 5, "disagree": 0}, "on_each_pair's_order": {"agree": 9, "disagree": 1}}, "PBEsol against r²SCAN": {"on_each_member's_sign": {"agree": 5, "disagree": 0}, "on_each_pair's_order": {"agree": 9, "disagree": 0, "too_close_to_tell": 1}, "mean_difference": 0.066, "mean_absolute_difference_as_percent_of_the_mean_size": 6.8, "mean_absolute_difference_in_changes_between_members_as_percent_of_their_mean_size": 14.7}, "RPBE against r²SCAN": {"on_each_member's_sign": {"agree": 5, "disagree": 0}, "on_each_pair's_order": {"agree": 9, "disagree": 0, "too_close_to_tell": 1}, "mean_difference": 0.076, "mean_absolute_difference_as_percent_of_the_mean_size": 7.9, "mean_absolute_difference_in_changes_between_members_as_percent_of_their_mean_size": 14.2}}}, {"quantity": "activation energy in the easiest direction less the perfect crystal's, in eV", "methods_and_checks": ["r²SCAN forms and saddles in the DFT code, from a learned potential's search, with the other methods as single points on those structures, scaled to their own lattices. They're at 0 K, with one defect in a small periodic cell. Each activation energy counts from the lowest state in its own cell, so a boundary that binds the mover can have a higher one than the crystal and still carry more. H, B, C, N and O were made to travel only as interstitials. This sort missed its lab check, of activation energies in metals. Differences between guests in one metal were off by 0.41 eV, or 148% of their measured size. Differences between metals' self-diffusion were off by 0.50 eV, or 54% of their measured size. Most guests' measurements are of the triple product, which includes segregation, and were compared with the route's top over the guest in the perfect crystal. The median of three of our higher-energy boundaries stood for a polycrystal. Each was taken in its easiest direction, though a real polycrystal needs the harder ones too."], "members": [{"member": "Σ3 (112)[1-10] symmetric tilt boundary", "r²SCAN": -0.01, "PBEsol": 0.06, "RPBE": 0.03}, {"member": "Σ5 (310)[001] symmetric tilt boundary", "note": "For Pd as an interstitial, or on a site beside an interstitial Mo atom, at the boundary: at its highest point in either direction the two sides have sheared by 0.6 Å, which one defect couldn't do to a wide boundary, so that barrier may depend on the cell's width.", "r²SCAN": -1.52, "PBEsol": -1.44, "RPBE": -1.18}, {"member": "Σ3 (111)[1-10] symmetric tilt boundary", "r²SCAN": -2.04, "PBEsol": -1.77, "RPBE": -1.65}, {"member": "Σ9 (114)[1-10] symmetric tilt boundary", "r²SCAN": -1.87, "PBEsol": -1.68, "RPBE": -1.56}, {"member": "Σ5 (210)[001] symmetric tilt boundary", "note": "For Pd in place of Mo, with one Mo vacancy, at the boundary: in this narrow cell it can travel through its periodic image, by a closed row of displaced atoms or by leaving a part of itself behind, which is no lone defect's route. Such forms, and the hops whose proposed paths do so, were set aside. For Pd as an interstitial, or on a site beside an interstitial Mo atom, at the boundary: in this narrow cell it can travel through its periodic image, by a closed row of displaced atoms or by leaving a part of itself behind, which is no lone defect's route. Such forms, and the hops whose proposed paths do so, were set aside. ", "r²SCAN": -2.07, "PBEsol": -1.8, "RPBE": -1.63}], "agreement": {"margin": 0.05, "all methods": {"on_each_member's_sign": {"agree": 4, "disagree": 0, "too_close_to_tell": 1}, "on_each_pair's_order": {"agree": 9, "disagree": 0, "too_close_to_tell": 1}}, "PBEsol against r²SCAN": {"on_each_member's_sign": {"agree": 4, "disagree": 0, "too_close_to_tell": 1}, "on_each_pair's_order": {"agree": 9, "disagree": 0, "too_close_to_tell": 1}, "mean_difference": 0.176, "mean_absolute_difference_as_percent_of_the_mean_size": 11.7, "mean_absolute_difference_in_changes_between_members_as_percent_of_their_mean_size": 12.7}, "RPBE against r²SCAN": {"on_each_member's_sign": {"agree": 4, "disagree": 0, "too_close_to_tell": 1}, "on_each_pair's_order": {"agree": 9, "disagree": 0, "too_close_to_tell": 1}, "mean_difference": 0.304, "mean_absolute_difference_as_percent_of_the_mean_size": 20.2, "mean_absolute_difference_in_changes_between_members_as_percent_of_their_mean_size": 19.0}}}, {"quantity": "activation energy of that mover's dilute flux in the easiest direction less the perfect crystal's, in eV (with the segregation energy counted)", "methods_and_checks": ["r²SCAN forms and saddles in the DFT code, from a learned potential's search, with the other methods as single points on those structures, scaled to their own lattices. They're at 0 K, with one defect in a small periodic cell. Each activation energy counts from the lowest state in its own cell, so a boundary that binds the mover can have a higher one than the crystal and still carry more. H, B, C, N and O were made to travel only as interstitials. This sort missed its lab check, of activation energies in metals. Differences between guests in one metal were off by 0.41 eV, or 148% of their measured size. Differences between metals' self-diffusion were off by 0.50 eV, or 54% of their measured size. Most guests' measurements are of the triple product, which includes segregation, and were compared with the route's top over the guest in the perfect crystal. The median of three of our higher-energy boundaries stood for a polycrystal. Each was taken in its easiest direction, though a real polycrystal needs the harder ones too."], "members": [{"member": "Σ3 (112)[1-10] symmetric tilt boundary", "r²SCAN": -0.53, "PBEsol": -0.44, "RPBE": -0.45}, {"member": "Σ5 (310)[001] symmetric tilt boundary", "note": "For Pd as an interstitial, or on a site beside an interstitial Mo atom, at the boundary: at its highest point in either direction the two sides have sheared by 0.6 Å, which one defect couldn't do to a wide boundary, so that barrier may depend on the cell's width.", "r²SCAN": -2.35, "PBEsol": -2.21, "RPBE": -1.95}, {"member": "Σ3 (111)[1-10] symmetric tilt boundary", "r²SCAN": -3.37, "PBEsol": -2.97, "RPBE": -2.86}, {"member": "Σ9 (114)[1-10] symmetric tilt boundary", "r²SCAN": -2.98, "PBEsol": -2.73, "RPBE": -2.51}, {"member": "Σ5 (210)[001] symmetric tilt boundary", "note": "For Pd in place of Mo, with one Mo vacancy, at the boundary: in this narrow cell it can travel through its periodic image, by a closed row of displaced atoms or by leaving a part of itself behind, which is no lone defect's route. Such forms, and the hops whose proposed paths do so, were set aside. For Pd as an interstitial, or on a site beside an interstitial Mo atom, at the boundary: in this narrow cell it can travel through its periodic image, by a closed row of displaced atoms or by leaving a part of itself behind, which is no lone defect's route. Such forms, and the hops whose proposed paths do so, were set aside. ", "r²SCAN": -3.14, "PBEsol": -2.79, "RPBE": -2.66}], "agreement": {"margin": 0.05, "all methods": {"on_each_member's_sign": {"agree": 5, "disagree": 0}, "on_each_pair's_order": {"agree": 10, "disagree": 0}}, "PBEsol against r²SCAN": {"on_each_member's_sign": {"agree": 5, "disagree": 0}, "on_each_pair's_order": {"agree": 10, "disagree": 0}, "mean_difference": 0.246, "mean_absolute_difference_as_percent_of_the_mean_size": 9.9, "mean_absolute_difference_in_changes_between_members_as_percent_of_their_mean_size": 12.8}, "RPBE against r²SCAN": {"on_each_member's_sign": {"agree": 5, "disagree": 0}, "on_each_pair's_order": {"agree": 10, "disagree": 0}, "mean_difference": 0.388, "mean_absolute_difference_as_percent_of_the_mean_size": 15.7, "mean_absolute_difference_in_changes_between_members_as_percent_of_their_mean_size": 14.5}}}]}